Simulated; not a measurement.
{"series": "Adsorption of NHx on Mo(110), with half a layer of O in threefold hollows (2×1), beyond DFT", "what_changes": "the number of H", "about": "These values are gathered from the members' own records, and the series may have further members that aren't given here. A pair of members is compared in the methods that have both. The methods disagree on it if two put it in opposite orders, each by more than any stated margin, and it's otherwise too close to tell if one is within that margin. Signs are counted likewise. A percentage is null where the mean size is within the margin. Agreement between methods doesn't show that they're right.", "quantities": [{"quantity": "adsorption energy, in eV", "methods_and_checks": ["Plane-wave PAW DFT, with one adsorbate in a periodic slab's cell. A learned potential proposed the poses, r²SCAN+rVV10 relaxed the best, and the other functionals took its lowest structure, which they relaxed again on metals and left as it was elsewhere, so another form may be lower in them. Each value is for the lowest structure found in which the adsorbate stays whole, counted from the clean slab and the free adsorbate, and is negative for binding. A member that reacted in every start, or in effect in its lowest structure, is missing. Reactions weren't searched for and no barrier was calculated, so a member with no remark on a lower product may be only metastable too. Members can also differ in their cell, as each one's coverage shows, and unlike surfaces in their slab's thickness and in how fully they're ended. The methods beyond DFT are single points on r²SCAN+rVV10's structures. The RPA takes the whole slab and PBEsol's orbitals, and rSE adds renormalised single excitations. A CCSD(T)-corrected value is RPA+rSE's on the slab, or failing that r²SCAN+rVV10's, plus CCSD(T)'s difference from it on a capped cluster."], "members": [{"member": "N", "note": "0.9 per nm²; N bonded to the surface's Mo at 1.95 Å; in r²SCAN+rVV10 its class is unchecked against measurements; in RPA its class is unchecked against measurements", "RPA": -5.66, "r²SCAN+rVV10": -5.98, "rev-vdW-DF2": -6.28, "vdW-DF2": -5.8, "RPBE": -5.75}, {"member": "NH2", "note": "0.9 per nm²; N bonded to the surface's Mo at 2.17 Å; in r²SCAN+rVV10 its class is unchecked against measurements; in RPA its class is unchecked against measurements", "RPA": -3.32, "r²SCAN+rVV10": -3.53, "rev-vdW-DF2": -3.56, "vdW-DF2": -3.0, "RPBE": -2.85}, {"member": "NH3", "note": "0.9 per nm²; N bonded to the surface's Mo at 2.30 Å; in r²SCAN+rVV10 its class is unchecked against measurements; in RPA its class is unchecked against measurements", "RPA": -1.07, "r²SCAN+rVV10": -1.19, "rev-vdW-DF2": -1.1, "vdW-DF2": -0.89, "RPBE": -0.57}], "agreement": {"margin": 0.05, "all methods": {"on_each_member's_sign": {"agree": 3, "disagree": 0}, "on_each_pair's_order": {"agree": 3, "disagree": 0}}, "r²SCAN+rVV10 against RPA": {"on_each_member's_sign": {"agree": 3, "disagree": 0}, "on_each_pair's_order": {"agree": 3, "disagree": 0}, "mean_difference": -0.217, "mean_absolute_difference_as_percent_of_the_mean_size": 6.5, "mean_absolute_difference_in_changes_between_members_as_percent_of_their_mean_size": 4.4}, "rev-vdW-DF2 against RPA": {"on_each_member's_sign": {"agree": 3, "disagree": 0}, "on_each_pair's_order": {"agree": 3, "disagree": 0}, "mean_difference": -0.297, "mean_absolute_difference_as_percent_of_the_mean_size": 8.9, "mean_absolute_difference_in_changes_between_members_as_percent_of_their_mean_size": 12.9}, "vdW-DF2 against RPA": {"on_each_member's_sign": {"agree": 3, "disagree": 0}, "on_each_pair's_order": {"agree": 3, "disagree": 0}, "mean_difference": 0.12, "mean_absolute_difference_as_percent_of_the_mean_size": 6.4, "mean_absolute_difference_in_changes_between_members_as_percent_of_their_mean_size": 10.0}, "RPBE against RPA": {"on_each_member's_sign": {"agree": 3, "disagree": 0}, "on_each_pair's_order": {"agree": 3, "disagree": 0}, "mean_difference": 0.293, "mean_absolute_difference_as_percent_of_the_mean_size": 10.5, "mean_absolute_difference_in_changes_between_members_as_percent_of_their_mean_size": 12.9}}}]}